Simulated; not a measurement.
{"formula": "PdPt2Be3", "space_group": "P-3m1", "property": "electric field gradients and quadrupole couplings", "method": {"name": "r²SCAN", "program": "dft", "known_error": "In our tests on 74 crystals, 83 quadrupole couplings of various elements lay typically 10% from the measured ones, and within 25% four times in five, though small ones can be far off."}, "notes": ["Spin–orbit coupling is left out, which can move the gradients at and beside Pt. In our tests it moved some heavy elements' by next to nothing, and Bi's in Bi₂Se₃ by over half."], "caution": "Some of these results are doubtful; see the notes after them.", "structure": {"cell": {"a": 3.992, "c": 4.897}, "sites": [["Pd", "1a", 0, 0, 0], ["Pt", "2d", "1/3", "2/3", 0.3324], ["Be", "1b", 0, 0, 0.5], ["Be", "2d", "1/3", "2/3", 0.831]], "relaxed_in": "r²SCAN", "starting_structure": "a guess, made by putting other elements into another crystal's structure, and relaxing or resizing it with learned potentials"}, "values": {"sites": null}, "ground_state": {"method": "r²SCAN", "program": "dft", "energy_above_hull_meV_per_atom": 2, "magnetic_order": "none"}, "notes_on_the_results": {"notes": ["The gradients are for atoms at rest. Vzz is the tensor's principal value of largest size, in 10²¹ V/m², and η its asymmetry. A site's number counts its element's sites in the structure's order. None is given as a value, since a gradient at Pt didn't settle.", "The gradient at Pt didn't settle, since its Vzz of about +0.09 changes by 0.36 on a coarser mesh of k-points.", "Vzz at other sites: Pd −0.30, Be1 +0.09, Be2 −0.04. Vzz at Pd is unsure, since it changes much with the k-points.", "At another element's site that isn't called unsure, a coarser mesh of k-points may change the gradient by up to a quarter, or by 0.04 × 10²¹ V/m² where it is small."]}, "run_times": {"this_property": ["r²SCAN single point with electric field gradients (6 atoms, 6,174 k-points, 800 eV cutoff): 24 s on 16 vCPUs (Intel Xeon).", "r²SCAN single point with electric field gradients (6 atoms, 3,159 k-points, 800 eV cutoff): 42 s on 4 vCPUs (Intel Xeon).", "Together these used 9.2 vCPU-minutes."]}}